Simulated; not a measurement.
{"formula": "Cu15Ta3Nb2S20", "space_group": "P-42m", "property": "orbital make-up of the electronic states", "method": {"name": "r²SCAN, with Löwdin's projections of the states", "program": "our DFT code", "known_error": "In our tests on 61 crystals, our DFT code and VASP agreed within 0.05 eV on a centre and 1 point on a share nine times in ten, but another choice of orbitals often changes a share by 10 to 60% of itself, and typically moves a centre by 0.1 eV, or by 0.3 for an early metal's d and 0.7 for a metal's p."}, "notes": ["Our DFT code projects the states on free atoms' orbitals, made orthogonal by Löwdin's method, and our own script averages over energy, so counts and shares are approximate.", "A shell's centre is the mean energy of the middle 80% of its filled states, over all its element's atoms, and its marks are the means around their 10% and 90% points. Its count includes its share of the bonds, so a formally empty shell has one too.", "The shares of the highest filled and the lowest empty state are means over any states that are degenerate with them. Those within 0.3 eV can differ, since a flatter band nearby can outweigh that state.", "The rest of the states lies in shells that aren't named, such as most elements' outer s, or in no orbital, as between the atoms. Most metals' empty p shells aren't projected on, so their neighbours' counts and shares take in part of that weight.", "These states are calculated without spin–orbit coupling, which would split Ta 5d.", "The remaining notes are on the crystal's structure and ground state.", "r²SCAN puts Cu's and Ag's filled d levels too high, so such a compound's gap is typically 0.6 to 1.1 eV too narrow, and can close."], "structure": {"cell": {"a": 5.49, "c": 27.449}, "sites": [["Cu", "1a", 0, 0, 0], ["Cu", "2f", 0.5, 0, 0.5], ["Cu", "2g", 0, 0, 0.1996], ["Cu", "2g", 0, 0, 0.3999], ["Cu", "4m", 0, 0.5, 0.0999], ["Cu", "4m", 0, 0.5, 0.2999], ["Ta", "1c", 0, 0, 0.5], ["Ta", "2g", 0, 0, 0.2998], ["Nb", "2g", 0, 0, 0.0999], ["S", "4n", 0.2431, 0.2431, 0.0513], ["S", "4n", 0.2425, 0.2425, 0.2513], ["S", "4n", 0.2425, 0.2425, 0.4515], ["S", "4n", 0.2425, 0.2425, 0.6516], ["S", "4n", 0.243, 0.243, 0.8515]], "relaxed_in": "r²SCAN", "starting_structure": "a guess, made by putting other elements into another crystal's structure, and relaxing or resizing it with learned potentials"}, "values": {"filled_shells": {"Cu 3d": {"electrons_per_atom": 9.7, "centre_eV": -2.08, "lower_mark_eV": -4.0, "upper_mark_eV": -0.9}, "Ta 5d": {"electrons_per_atom": 4.0, "centre_eV": null, "lower_mark_eV": null, "upper_mark_eV": -1.2}, "Nb 4d": {"electrons_per_atom": 4.2, "centre_eV": null, "lower_mark_eV": null, "upper_mark_eV": -1.3}, "S 3p": {"electrons_per_atom": 4.6, "centre_eV": -3.54, "lower_mark_eV": -5.3, "upper_mark_eV": -0.8}}, "shares_within_0.3_eV_of_the_valence_band_top_percent": {"S 3p": 50, "Cu 3d": 46, "Ta 5d": 1, "the rest": 3}, "shares_within_0.3_eV_of_the_conduction_band_bottom_percent": {"Nb 4d": 41, "S 3p": 28, "Cu 3d": 10, "Ta 5d": 8, "the rest": 14}, "shares_of_the_highest_filled_state_percent": {"S 3p": 54, "Cu 3d": 44, "the rest": 2}, "shares_of_the_lowest_empty_state_percent": {"Nb 4d": 45, "S 3p": 25, "Cu 3d": 11, "Ta 5d": 3, "the rest": 16}}, "ground_state": {"method": "r²SCAN", "program": "our DFT code", "energy_above_hull_meV_per_atom": 0, "magnetic_order": "none"}, "notes_on_the_results": {"notes": ["Part of Ta 5d lies far down, among the s bands, which pull its lower mark down to −9.5 eV, and can pull its centre too, which comes out at −3.73 eV, so neither is given as a value.", "Part of Nb 4d lies far down, among the s bands, which pull its lower mark down to −9.1 eV, and can pull its centre too, which comes out at −3.63 eV, so neither is given as a value.", "Energies are from the valence-band top, and states are counted down to −12 eV, or −17 for Ta 5d, Nb 4d and S 3p. A shell may have gaps between its marks, so its centre is a mean and needn't be a level. Weight in a distant band can pull a mark far out, and the centre too."]}, "run_times": {"this_property": ["Our DFT code, r²SCAN single point with density of states (40 atoms, 75 k-points, 300-point k-mesh for the density of states): 7.4 min on 16 vCPUs (Intel Xeon)."]}}